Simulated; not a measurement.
{"reaction": "AlH2(CH3) + BH3 → AlH3 + BH2CH3", "what": "Exchange of ligands in the gas: CH3 on Al changes places with H on the B of BH3.", "about": "One reaction of two uncharged molecules in the gas. The first is a precursor for atomic layer or chemical vapour deposition, a fragment of one or the product of its earlier exchanges, and the other a co-reactant, etchant, by-product or radical that it may meet. Such reactions run where doses overlap, and are only analogues of those on a surface. The reaction was listed by rule, so the same pair may react faster in another way, and its molecules may never have been made. Each is taken as a monomer, though some, such as BH3 and many of Al's, dimerise. Formulas show which atoms are joined, and no multiple bonds.", "method": {"program": "PySCF 2.15.1, in Gaussian basis sets with density fitting. Elements beyond Kr have scalar-relativistic core potentials, and lighter ones no relativity.", "search": "The learned potential OrbMol-v2 searched each molecule's shapes, conformers and spins. It sought the path from random guesses with the bonds half made, and by drawing the free molecules together, and followed each saddle down on both sides. Isomers of one complex are taken to interconvert freely.", "structures": "The lowest few forms of each molecule and the lowest path's saddles were relaxed in ωB97X-D3(BJ), in def2-TZVP with def2-SVP on C and H. So were that path's intermediates, and the reactants' complex and the deepest one where the potential binds them by over 34 kJ/mol, in one whole spin. That functional also gave the harmonic vibrations (by finite differences), the dipoles, the Mayer bond orders and the Hirshfeld charges, whose free atoms are spherical, spin-restricted Hartree–Fock ones.", "energies": "Single points on those structures in def2-TZVPD, with no counterpoise correction. ωB97M-V is the main method, and each molecule has the spin that is lowest in it. Open shells are unrestricted, and so is a singlet saddle, pair's complex or molecule with a partly filled d shell, where ωB97X-D3(BJ) finds that lower. Those states were tested for stability only in that functional, from which the others start. The d⁰ molecules of Cr, Ru and Os were tested too, unless a doubt says otherwise, but are taken as open shells only where all four functionals prefer that by 8 kJ/mol or more, since exact exchange favours it. Other singlet molecules are restricted and untested. r²SCAN has no exact exchange, and usually puts barriers too low. Spin–orbit coupling is left out, but for the levels of free O, OH and halogen atoms, which are from separate first-order PBE0 runs in our DFT code.", "CCSD(T)": "On restricted Hartree–Fock orbitals with a frozen core, in def2-TZVPP, plus MP2's change on going to def2-QZVPP. It isn't extrapolated to a complete basis. Transition metals' outer s and p shells, and the d shells of Ga to Br and In to I, are correlated in these valence bases with no counterpoise correction, which overbinds their saddles and complexes (by up to 26 kJ/mol, or 39%, in a few tests in MP2).", "thermal_terms": "Ideal gases at 1 bar, of rigid rotors with unscaled harmonic vibrations, each in one conformer. The entropy of modes under about 100 cm⁻¹ is damped by Grimme's formula. All the methods share these terms.", "rates": "Transition-state theory from the free reactants over each saddle, with Eckart's tunnelling. That is in series with their meeting, as hard spheres 5 Å across, and with the products' parting, by detailed balance with such a meeting (or for a single product, with its falling apart at kT/h). They're forward rates, in the limit of high pressure, with any complex in a steady state. An error of 10 kJ/mol changes one eightfold at 300 °C. The shared entropies' error can be tenfold too, and isn't in the spread."}, "known_errors": ["Against measurements on small molecules, ωB97M-V missed three of our five marks. Its reaction enthalpies are off by 7 kJ/mol on average (8%) in 27 cases with no transition metal, which passed, and by 20 (24%) in 14 with one, which missed. Its 16 rates of abstraction are off threefold on average, which passed. Its 12 other rates are off twentyfold, and their changes between like cases by 106%, which missed. The worst are its only two of transition metals: Ti(NMe2)4 with NH3 is ten million times too slow, for no known reason, and Fe(CO)4 with H2, which changes spin, 20,000 times too fast. Its 20 activation energies are off by 7 kJ/mol (42%), which missed. In that order CCSD(T), which lacks that Ti case, is off by 6%, 16%, elevenfold, eightfold and 21%. Four more cases have no calculated rate. Nearly all the rates are of silanes and germanes, and none is of Mo, W, Ru, Rh or Ir, nor of an exchange between centres, a silylation, an addition to an oxo or a transfer of O.", "In 47 random cases with a rate, most of them small, a separate search from other random starts gave one over ten times higher in 1 (2%), by 300,000 times, and over ten times lower in 2.", "DFT refines only the potential's lowest saddle for a stage, unless that fails. "], "molecules": {"AlH2(CH3)": {"spin": "singlet", "reacting_bonds": ["Al–C 1.95 Å, order 1.07"], "charges_e": ["Al +0.52"], "dipole_D": 0.82, "symmetry_number": 2}, "BH3": {"spin": "singlet", "reacting_bonds": ["B–H 1.20 Å, order 0.98"], "charges_e": ["B +0.18"], "dipole_D": 0.0, "symmetry_number": 6}, "AlH3": {"spin": "singlet", "reacting_bonds": ["Al–H 1.59 Å, order 0.95"], "charges_e": ["Al +0.49"], "dipole_D": 0.0, "symmetry_number": 6}, "BH2CH3": {"spin": "singlet", "reacting_bonds": ["B–C 1.56 Å, order 1.16"], "charges_e": ["B +0.18"], "dipole_D": 0.71, "symmetry_number": 1}}, "reaction_enthalpy_at_298_K_kJ_mol": {"ωB97M-V": -11.7, "PW6B95-D3(BJ)": -12.8, "PBE0-D3(BJ)": -14.1, "r²SCAN-D4": -12.6, "CCSD(T)": -9.1, "range": "5.0 kJ/mol, 41% of their mean size", "signs": "agree"}, "of_which_zero_point_kJ_mol": 0.4, "reaction_entropy_at_298_K_J_mol_K": -3.7, "ωB97M-V_reaction_free_energy_at_1_bar_kJ_mol": {"100 °C": -10.6, "200 °C": -10.5, "300 °C": -10.5, "400 °C": -10.5}, "paths": [{"whole_spin": "singlet", "tries": 64, "path": "The lowest found. A lower one may exist.", "stages": [{"no_barrier": "On the potential the free reactants can fall together into the products' complex with no barrier. ωB97X-D3(BJ) single points at 24 places on that approach, from +1 to -153 kJ/mol over those molecules in their lowest spins, show none over 4 kJ/mol, though one between two of them wouldn't show, and that functional and basis tend to bind more than ωB97M-V does."}], "lowest_complexes_found": [{"what": "the reactants' complex", "enthalpy_over_the_free_reactants_at_298_K_kJ_mol": {"ωB97M-V": -168.9, "PW6B95-D3(BJ)": -180.3, "PBE0-D3(BJ)": -187.5, "r²SCAN-D4": -188.3, "range": "19.4 kJ/mol, 11% of their mean size", "signs": "agree"}, "entropy_at_298_K_J_mol_K": -144.1, "parting": ["Al–C 1.94 Å, order 1.13", "B–H 1.28 Å, order 0.54"], "forming": ["Al–H 1.76 Å, order 0.42", "B–C 3.50 Å, order 0.00"], "other_bonds_between_the_two": ["Al–B 2.17 Å, order 0.38", "H–B 1.28 Å, order 0.54"], "charge_on_the_first_reactants_atoms_e": 0.2}]}], "rates": {"no_saddle": "The methods enter only by the reaction's free energy, so their agreement says nothing of the rate's error.", "°C": [100, 200, 300, 400], "log10_rate_constant_cm3_per_molecule_and_s": {"ωB97M-V": [-9.2, -9.1, -9.1, -9.1], "PW6B95-D3(BJ)": [-9.2, -9.1, -9.1, -9.1], "PBE0-D3(BJ)": [-9.2, -9.1, -9.1, -9.1], "r²SCAN-D4": [-9.2, -9.1, -9.1, -9.1], "CCSD(T)": [-9.2, -9.2, -9.2, -9.1], "range": [0.0, 0.1, 0.1, 0.0]}, "ωB97M-V_log10_chance_per_collision": [0.0, 0.0, -0.1, -0.1], "ωB97M-V_limited_at_300_°C_by": "the reactants' meeting, so this is only a ceiling, and the need to line up can make the real rate far lower"}, "doubts": ["Some of these results are doubtful; see the notes after them."], "notes_on_the_results": {"doubts": ["At 100 °C and 1 bar a complex's free energy in ωB97M-V is 104 kJ/mol under both the free reactants' and the products'. So once collisions have cooled it the pair can be held there, and the products may come far more slowly than this rate, which counts only free reactants."]}, "run_times": ["search over shapes, conformers and spins, with the learned potential OrbMol-v2, 4 runs (4 to 7 atoms): 12 to 23 s each on 4 vCPUs (AMD EPYC, Intel Xeon).", "ωB97X-D3(BJ) relaxations and vibrations, and single points in four functionals, in PySCF, 4 runs (4 to 7 atoms): 14 to 70 s each on 4 vCPUs (AMD EPYC, Intel Xeon).", "search for a reaction's path, with the learned potential OrbMol-v2 (11 atoms): 205 s on 16 vCPUs (AMD EPYC).", "ωB97X-D3(BJ) single points along a path, in PySCF (11 atoms): 206 s on 4 vCPUs (Intel Xeon).", "ωB97X-D3(BJ) relaxation of a complex, its vibrations, and single points in four functionals, in PySCF (11 atoms): 284 s on 4 vCPUs (Intel Xeon).", "CCSD(T) in a triple-zeta basis, and MP2 in that and a quadruple-zeta one, in PySCF, 4 runs (4 to 7 atoms): 5 to 32 s each on 4 vCPUs (AMD EPYC)."]}